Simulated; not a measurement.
{"film": "amorphous In–Zn oxide (In:Zn = 5:1)", "defect": "an oxygen vacancy", "series": "Oxygen vacancies in amorphous In–Zn oxide (In:Zn = 5:1), from site to site", "method": "Plane-wave PAW DFT in our DFT code, at the one k-point (¼, ¼, ¼) and at the film's own fixed lattice. r²SCAN found the structures, with the middle of a smooth cutoff at 330 eV in the searches and then at 540 eV. HSE06, DD-PBE0 and HISS are single points at those structures, at 510 eV. DD-PBE0 has 1/ε∞ = 0.244 of exact exchange, by the film's calculated ε∞, and HISS is a double range-separated hybrid. An even number of electrons was relaxed without spin, and then tested for a lower magnetic state in r²SCAN, but in the hybrids only at saddles with a narrow gap. \"HSE06, relaxed\" is no single point, but has each structure converged again in HSE06. At each charge DFT relaxed starting structures about the site, and for a full shell that stayed there a learned potential proposed more. The lowest form at the site was taken, which needn't be the lowest in the cell. Where hops were searched, it then settled, step by step, into any lower minimum that it reaches with its electrons kept, either over less than 0.2 eV or, if that minimum is no hop away, by a way no higher than its lowest hop. Values are for the settled form unless they say otherwise. A vacancy lies at that O site of the perfect film which is left over when all O are matched to those by the least movement, so it can move while trapped electrons stay on some of the same metals. An ionised one often settles at another site, and its main level then includes that move. Annealing, which wasn't done, would let an ionised one find lower sites and the glass close up further about it, and so raise its levels. A hop moves an O or H by over 1.5 Å to another site, or changes what an H is bonded to. It keeps any trapped electrons at every minimum and saddle on its way, and in r²SCAN has a barrier back of at least 0.15 eV. Its barrier is r²SCAN's highest saddle over the start, with no zero-point energy or correction for images. Where it has several, those within 0.1 eV of that one were tested too, and some lower ones, as where its prefactor is large. Its rate adds the waiting time over any of them that lengthens the wait by a quarter or more in some method. An untested one may still be the slowest. A rate is along that one way, and counts no time in any minimum but the start. A hop's end may fall further. A single hop may be undone, so these aren't the activation energies of diffusion. Climbing-image nudged elastic bands (NEBs) ran towards the likeliest neighbouring minima. A saddle was sought at each hump, and any that converged was relaxed down both sides, until saddles, or NEBs with no hump, joined the two ends, or a few rounds had run. The lowest hops found are given, with each sort of end in turn. Rates are from harmonic transition-state theory with quantum modes and no thermal expansion, times Skodje and Truhlar's tunnelling factor for a parabolic barrier. A prefactor is one saddle's rate divided by exp(−barrier/kT), so it includes the zero-point energy, which the barrier leaves out. Every method's rate has r²SCAN's prefactor, in which any other mode within 15 cm⁻¹ of zero counts as 15. The modes are the whole cell's, at the lower cutoff. Structures and charges are r²SCAN's. In, Ga and Zn count as bonded to O within 2.65, 2.35 and 2.5 Å, and to H within 2.45, 2.2 and 2.25. A bond to O is broken or made if it passes that by 0.15 Å on both sides. Coordinates are in Å from the O, the vacant site, the H or the middle of two H.", "film's_making": "The film is modelled by 7 cubic, periodic and stoichiometric cells of 174 atoms, with no surface and no hydrogen of their own. A learned potential cooled each from a melt, at 30 K/ps from 1,900 to 700 K, at no pressure. Most compositions were cooled more slowly, but those like this one then tend to crystallise. 1 more of this film's cells was dropped for beginning to crystallise. r²SCAN relaxed the cells to zero pressure, though a cube keeps a shear stress of about 1 GPa, and aged them: it put a vacancy (neutral, and +2) or a proton at each O, or a hydride beside each metal atom, relaxed, undid that and relaxed again, and kept any form that was over 0.04 eV lower with no O–O or metal–metal bond. A wider search can still find lower ones. A sputtered or ALD film isn't made so, and its structure may differ.", "known_errors": "At 34 sites r²SCAN's search was repeated with twice the effort and another seed. Of their 50 lowest barriers, 37 stayed within 0.05 eV. The rest moved by a median of 24%, and three several-fold, mostly as the defect began in another form. At the full cutoff and with opposite finite differences, 12 hops' r²SCAN prefactors moved by 0.08 of a decade (root mean square; 20%), but the harmonic approximation itself wasn't tested. Converged again in cells eight times as large, in r²SCAN at the lower cutoff, 61 barriers moved by 0.10 eV (root mean square; 12% of their mean), and most where the defect rearranges the film widely. Nine more had saddles whose filled level lay over r²SCAN's conduction edge or within 0.3 eV of it, and at least four of those ionised. Even with their electrons kept at the defect, the nine fell by 25% on average (17% in HSE06 at those structures), and two by over 75%. At the same structures, 31 r²SCAN barriers differed in VASP by 0.05 eV (root mean square; 6%). Against the RPA at the same structures, 36 barriers of defects with H were on average 12% lower in r²SCAN, and 7 to 8% in HSE06 and DD-PBE0, while HISS's scattered by 12%. For 24 of bare vacancies, the root mean square difference was 5% in HSE06 and DD-PBE0, 10% in r²SCAN and 14% in HISS. ", "lab_check": "We found no measured barrier or rate that is known to be this defect's, so these values are unchecked. Models of films' anneals and transistors' drift that were built on like calculations have missed their tests against measurements.", "cell": {"atoms": "In60 Zn12 O102", "side_Å": 13.24, "film's_density_g/cm³": 6.63}, "site": "cell 3, site 108 (In3), an O that was chosen at random, apart from its cell's others", "charges": [{"charge": "+2", "start": {"vacant_O_site_in_the_perfect_film,_which_isn't_the_chosen_one": {"its_metals_(and_how_many_O_each_has)": "In at 2.11 Å (5 O), In at 2.15 Å (6 O), In at 2.20 Å (6 O), In at 2.35 Å (6 O)", "Bader_charge_e": -1.29, "electron's_potential_energy_over_the_mean_at_O_eV": 0.28}}, "search": "20 relaxations at neighbouring places, 40 NEBs and 50 saddles", "hops": [{"hop": "the vacancy moves", "saddles_on_the_way": 2, "film's_change": {"furthest_move": "O by 2.25 Å", "move_over_0.5_Å": "3 O and 1 Zn", "bonds_broken": "2 In–O and 1 Zn–O", "bonds_made": "3 In–O"}, "saddle": {"its_unstable_mode_moves_most": "O", "moving_O's_metals": "Zn at 2.05 Å (4 O), In at 2.05 Å (5 O), In at 2.30 Å (6 O)", "atoms_within_3.5_Å_of_the_moving_O_xyz": "O 0.00 0.00 0.00; Zn 0.00 -0.70 1.92; In -0.72 1.91 -0.23; In 1.26 -0.18 -1.92; O 2.58 -0.82 -0.33; O 0.66 1.88 -1.93; In -1.33 -2.36 -0.84; In 2.51 0.82 1.15; O 0.62 -2.39 -1.49; O -0.23 -2.63 1.17; O -1.23 2.08 1.80; O 1.68 -0.19 2.89; O -2.86 -1.76 0.39; In 1.73 -2.89 0.29; O -1.72 -0.61 2.87", "imaginary_wavenumber_cm⁻¹": 113}, "end": {"metals_about_the_emptied_site": "In2Zn"}, "end_over_the_start_eV": {"r²SCAN": -0.69, "HSE06": -0.64, "DD-PBE0": -0.64, "HISS": -0.68, "HSE06, relaxed": -0.64}, "barrier_eV": {"r²SCAN": 0.25, "HSE06": 0.32, "DD-PBE0": 0.32, "HISS": 0.39, "HSE06, relaxed": 0.32}, "barrier's_range_across_methods": {"eV": 0.13, "percent_of_their_mean": 42}, "zero-point_change_eV": -0.01, "rates": {"100 °C": {"prefactor_THz": 1.6, "log10_of_the_rate_per_second": {"r²SCAN": 8.8, "HSE06": 7.9, "DD-PBE0": 7.9, "HISS": 7.0, "HSE06, relaxed": 7.8}, "range_in_decades": 1.8}, "250 °C": {"prefactor_THz": 1.5, "log10_of_the_rate_per_second": {"r²SCAN": 9.7, "HSE06": 9.1, "DD-PBE0": 9.1, "HISS": 8.5, "HSE06, relaxed": 9.0}, "range_in_decades": 1.3}, "400 °C": {"prefactor_THz": 1.4, "log10_of_the_rate_per_second": {"r²SCAN": 10.3, "HSE06": 9.8, "DD-PBE0": 9.8, "HISS": 9.3, "HSE06, relaxed": 9.7}, "range_in_decades": 1.0}}}, {"hop": "the vacancy moves", "saddles_on_the_way": 3, "at_the_highest": "a rearrangement on the way", "film's_change": {"furthest_move": "O by 2.57 Å", "move_over_0.5_Å": "4 O, 1 In and 1 Zn", "bonds_broken": "4 In–O and 2 Zn–O", "bonds_made": "6 In–O"}, "saddle": {"its_unstable_mode_moves_most": "In", "moving_O's_metals": "In at 2.07 Å (4 O), Zn at 2.08 Å (4 O), In at 2.37 Å (6 O)", "atoms_within_3.5_Å_of_the_moving_O_xyz": "O 0.00 0.00 0.00; In 0.24 -0.53 -1.98; Zn -0.85 1.88 0.29; In 2.04 1.15 0.42; In -1.79 -1.78 0.85; O 0.76 2.61 -0.65; O -0.11 -2.87 0.91; O -1.55 1.69 2.05; In -0.17 0.46 3.07; O 1.52 1.44 2.43; O -1.60 0.10 -2.78; O 0.61 -2.53 -2.14; O -1.82 -0.97 2.77", "imaginary_wavenumber_cm⁻¹": 99}, "end": {"metals_about_the_emptied_site": "In2Zn"}, "end_over_the_start_eV": {"r²SCAN": -0.19, "HSE06": -0.2, "DD-PBE0": -0.2, "HISS": -0.36, "HSE06, relaxed": -0.19}, "barrier_eV": {"r²SCAN": 0.36, "HSE06": 0.46, "DD-PBE0": 0.46, "HISS": 0.55, "HSE06, relaxed": 0.46}, "barrier's_range_across_methods": {"eV": 0.19, "percent_of_their_mean": 41}, "zero-point_change_eV": -0.04, "rates": {"100 °C": {"prefactor_THz": 13.0, "log10_of_the_rate_per_second": {"r²SCAN": 8.2, "HSE06": 6.9, "DD-PBE0": 7.0, "HISS": 5.7, "HSE06, relaxed": 6.8}, "range_in_decades": 2.5}, "250 °C": {"prefactor_THz": 11.0, "log10_of_the_rate_per_second": {"r²SCAN": 9.6, "HSE06": 8.6, "DD-PBE0": 8.7, "HISS": 7.8, "HSE06, relaxed": 8.6}, "range_in_decades": 1.8}, "400 °C": {"prefactor_THz": 11.0, "log10_of_the_rate_per_second": {"r²SCAN": 10.3, "HSE06": 9.6, "DD-PBE0": 9.6, "HISS": 9.0, "HSE06, relaxed": 9.6}, "range_in_decades": 1.4}}}, {"hop": "the vacancy moves", "saddles_on_the_way": 1, "film's_change": {"furthest_move": "O by 3.02 Å", "move_over_0.5_Å": "3 O and 1 In", "bonds_broken": "3 In–O and 1 Zn–O", "bonds_made": "5 In–O"}, "saddle": {"its_unstable_mode_moves_most": "O", "moving_O's_metals": "In at 2.12 Å (6 O), In at 2.22 Å (5 O), In at 2.59 Å (5 O), In at 2.60 Å (6 O)", "atoms_within_3.5_Å_of_the_moving_O_xyz": "O 0.00 0.00 0.00; In 1.81 0.23 1.07; In -2.16 0.50 -0.10; O -2.02 -1.58 -0.29; In -0.89 -1.93 1.49; In 0.36 0.72 -2.47; O -1.23 1.87 -1.33; O 1.15 -1.92 1.40; O 1.25 2.34 0.99; In -0.97 -2.43 -2.15; O -1.22 -0.62 -3.11; O 3.33 0.73 -0.37; In 0.09 3.45 -0.39", "imaginary_wavenumber_cm⁻¹": 161}, "end": {"metals_about_the_emptied_site": "In3"}, "end_over_the_start_eV": {"r²SCAN": -1.03, "HSE06": -1.08, "DD-PBE0": -1.08, "HISS": -1.27, "HSE06, relaxed": -1.07}, "barrier_eV": {"r²SCAN": 0.72, "HSE06": 0.75, "DD-PBE0": 0.75, "HISS": 0.79, "HSE06, relaxed": 0.73}, "barrier's_range_across_methods": {"eV": 0.07, "percent_of_their_mean": 9}, "zero-point_change_eV": -0.01, "rates": {"100 °C": {"prefactor_THz": 3.4, "log10_of_the_rate_per_second": {"r²SCAN": 2.9, "HSE06": 2.5, "DD-PBE0": 2.4, "HISS": 1.9, "HSE06, relaxed": 2.6}, "range_in_decades": 0.9}, "250 °C": {"prefactor_THz": 3.3, "log10_of_the_rate_per_second": {"r²SCAN": 5.6, "HSE06": 5.3, "DD-PBE0": 5.3, "HISS": 5.0, "HSE06, relaxed": 5.5}, "range_in_decades": 0.7}, "400 °C": {"prefactor_THz": 3.3, "log10_of_the_rate_per_second": {"r²SCAN": 7.2, "HSE06": 6.9, "DD-PBE0": 6.9, "HISS": 6.6, "HSE06, relaxed": 7.0}, "range_in_decades": 0.5}}}]}, {"charge": "0", "start": {"vacant_O_site_in_the_perfect_film": {"its_metals_(and_how_many_O_each_has)": "In at 2.03 Å (5 O), In at 2.06 Å (6 O), In at 2.08 Å (6 O)", "Bader_charge_e": -1.28, "electron's_potential_energy_over_the_mean_at_O_eV": 0.02}, "trapped_electrons": {"of_the_highest_filled_level": "In with 5 O has 14% (and gains 0.49 e), In with 5 O has 12% (and gains 0.45 e), In with 5 O has 7% (and gains 0.22 e)", "closest_of_those_metals": "In–In at 3.10 Å, against 3.24 in the perfect film"}}, "search": "12 relaxations at neighbouring places, 16 NEBs and 17 saddles", "ionising": "It can give electrons to the conduction band. In r²SCAN the lowest such way found has its top 0.43 eV over the start. That is only an upper bound, and has no rate, since the band lies well over its true edge at this k-point.", "hops": "None with a converged saddle and its electrons trapped all the way was found within about 3.5 eV, which doesn't show that there is none."}], "note_on_the_runs": "A run of rough relaxations has up to four, with the time of all and the steps of the longest.", "run_times": ["rough r²SCAN relaxations of a search, in our DFT code, 9 runs (173 atoms): 431 to 2,067 s each on 4 vCPUs (AMD EPYC, Intel Xeon).", "rough r²SCAN bands, with their saddles and descents, in our DFT code, 31 runs (173 atoms): 188 to 2,945 s each on 8 vCPUs (AMD EPYC, Intel Xeon).", "rough r²SCAN bands, with their saddles and descents, in our DFT code, 25 runs (173 atoms): 221 to 4,979 s each on 4 vCPUs (AMD EPYC, Intel Xeon).", "r²SCAN saddle search and single point, in our DFT code, 5 runs (173 atoms): 215 to 347 s each on 8 vCPUs (AMD EPYC, AMD EPYC 9755).", "single points in HSE06, DD-PBE0, HISS, with the search for lower states, in our DFT code, 6 runs (173 atoms): 42 to 54 s each on one H100.", "HSE06 saddle search and single point, in our DFT code, 3 runs (173 atoms): 31 to 69 s each on one H100.", "r²SCAN relaxation and single point, in our DFT code, 3 runs (173 atoms): 187 to 225 s each on 8 vCPUs (AMD EPYC).", "HSE06 relaxation and single point, in our DFT code, 3 runs (173 atoms): 24 to 26 s each on one H100.", "the whole cell's rough r²SCAN force constants, by finite differences, in our DFT code, 4 runs (173 atoms): 210 to 242 s each on one H100."]}